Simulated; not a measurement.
{"material": "amorphous Ge₂₅Sb₂₃S₅₂", "family": "chalcogenide glasses", "design": {"Ge": 25, "As": 0, "Sb": 23, "Si": 0, "Ga": 0, "chalcogens": {"S": 100}}, "nominal_atomic_percent": {"Ge": 25, "Sb": 23, "S": 52.0}, "method": "One small cell of this glass, which a learned potential quenched from the melt. r²SCAN-D3 in the DFT code relaxed the atoms without spin, in a cell whose volume the potential had set, and HSE06 was run on the result. A gap lies between a cell's highest filled and lowest empty levels at Γ. The gap without tail states leaves about four orbitals per hundred atoms out of each band. The formation energy is from the elements' crystals, with no correction. The quench is many orders of magnitude faster than any real melt's, and the glass has no hydrogen or pores, so a deposited film may be denser or lighter. This composition may crystallise or unmix when it is really melted. In tests r²SCAN-D3 lowered the potential's resting cells by 20 to 75 meV/atom, so the potential's structures are approximate.", "check_against_measurements": "None of these values has been checked against measurements.", "atoms_in_the_cell": {"Ge": 20, "S": 41, "Sb": 18}, "shows_crystalline_order": false, "formation_energy_ev_per_atom": -0.185, "r2scan_gap_ev": 0.759, "r2scan_gap_without_tail_states_ev": 1.709, "hse06_gap_ev": 1.071, "hse06_gap_without_tail_states_ev": 2.124, "relaxation": {"converged": true, "steps": 15, "energy_change_ev": -1.613, "largest_force_left_ev_per_angstrom": 0.05}, "structure_from_the_learned_potential": {"cubic_cell_side_angstrom": 12.929, "positions_angstrom": {"Ge": [[0.023, 9.919, 1.752], [7.03, 7.297, 6.978], [5.892, 10.206, 5.892], [10.672, 4.571, 2.95], [9.891, 8.183, 10.523], [12.068, 10.928, 7.073], [12.891, 4.883, 4.263], [6.25, 5.058, 6.149], [10.957, 4.878, 11.796], [7.313, 12.534, 11.223], [2.305, 9.709, 12.048], [3.468, 3.446, 4.411], [9.763, 9.298, 4.968], [3.916, 1.253, 5.55], [11.011, 12.911, 4.351], [9.617, 2.175, 0.021], [12.152, 5.464, 9.525], [0.013, 5.093, 6.918], [1.138, 0.164, 12.743], [12.806, 7.929, 5.306]], "S": [[3.007, 8.32, 0.743], [1.341, 5.372, 10.532], [10.594, 9.905, 1.846], [11.489, 0.196, 6.81], [7.474, 8.512, 5.026], [11.893, 7.71, 9.536], [4.858, 3.418, 2.632], [0.106, 12.488, 1.712], [7.892, 2.614, 1.513], [0.682, 6.922, 3.486], [0.412, 10.863, 8.867], [1.426, 3.372, 3.443], [0.107, 9.561, 12.32], [6.094, 11.059, 10.075], [4.087, 5.354, 5.504], [4.893, 0.056, 3.84], [8.743, 12.299, 4.758], [11.401, 3.603, 0.824], [10.72, 7.231, 5.604], [1.678, 3.57, 7.369], [9.113, 3.72, 11.221], [12.531, 0.343, 11.144], [0.121, 10.163, 5.174], [8.88, 2.674, 7.158], [4.032, 3.428, 10.003], [5.285, 8.592, 7.485], [10.468, 2.419, 4.012], [7.744, 4.859, 4.473], [7.01, 8.471, 12.452], [3.971, 9.521, 4.386], [2.034, 2.219, 12.894], [2.163, 12.766, 5.83], [6.093, 1.457, 11.507], [7.575, 11.855, 0.451], [2.931, 8.769, 10.119], [5.516, 6.887, 2.634], [3.005, 11.797, 12.512], [1.146, 7.146, 6.963], [9.253, 0.178, 10.287], [9.989, 10.049, 7.438], [10.304, 6.936, 12.589]], "Sb": [[2.712, 10.276, 8.148], [6.695, 3.257, 8.18], [8.031, 6.807, 1.062], [4.138, 12.476, 9.514], [3.162, 5.206, 8.482], [8.101, 2.429, 4.777], [6.531, 4.84, 12.507], [1.673, 2.821, 10.495], [4.159, 5.338, 1.263], [2.827, 11.661, 3.719], [8.297, 6.311, 9.226], [5.938, 7.032, 10.748], [6.108, 0.983, 1.011], [5.762, 0.631, 7.381], [10.332, 12.23, 1.126], [9.015, 12.454, 7.215], [10.881, 11.425, 11.266], [4.998, 9.2, 1.91]]}}, "structure_relaxed_by_dft": {"cubic_cell_side_angstrom": 12.929, "positions_angstrom": {"Ge": [[0.111, 9.902, 1.878], [6.932, 7.275, 7.289], [5.617, 10.06, 6.112], [10.805, 4.616, 2.708], [9.936, 8.165, 10.741], [12.034, 10.989, 7.081], [0.035, 5.037, 4.011], [6.389, 5.027, 6.349], [10.94, 4.739, 11.866], [7.212, 12.435, 11.236], [2.196, 9.727, 12.006], [3.486, 3.475, 4.558], [9.683, 9.419, 5.052], [4.002, 1.173, 5.396], [11.05, 0.239, 4.231], [9.879, 1.975, 0.085], [11.892, 5.238, 9.549], [12.602, 5.001, 6.627], [1.076, 0.277, 12.611], [12.758, 7.955, 5.168]], "S": [[3.142, 8.296, 0.56], [1.252, 5.057, 10.405], [10.744, 9.776, 1.985], [11.548, 0.268, 6.783], [7.428, 8.506, 5.407], [11.84, 7.521, 9.725], [5.037, 3.512, 2.871], [0.053, 12.692, 1.588], [8.096, 2.571, 1.64], [0.751, 7.171, 3.304], [0.412, 10.968, 8.848], [1.607, 3.536, 3.343], [0.066, 9.451, 12.477], [5.906, 11.007, 10.132], [4.21, 5.322, 5.692], [4.821, 12.925, 3.649], [8.819, 12.561, 4.63], [11.669, 3.472, 0.79], [10.65, 7.286, 5.289], [1.617, 3.625, 7.095], [9.237, 3.374, 11.308], [12.501, 0.485, 11.019], [0.013, 10.241, 5.152], [8.973, 2.524, 7.061], [4.183, 3.765, 9.69], [5.014, 8.345, 7.649], [10.51, 2.663, 4.115], [7.904, 5.025, 4.699], [7.029, 8.478, 12.823], [3.856, 9.47, 4.6], [2.218, 2.205, 12.617], [2.16, 12.873, 5.814], [6.251, 1.498, 11.362], [7.443, 11.923, 0.484], [2.865, 8.829, 10.106], [5.472, 7.011, 2.781], [2.895, 11.815, 12.386], [0.837, 7.108, 6.933], [9.183, 12.837, 10.294], [10.074, 10.075, 7.487], [10.114, 6.745, 12.744]], "Sb": [[2.657, 10.301, 8.131], [6.799, 3.088, 8.24], [8.079, 6.539, 1.331], [4.123, 12.578, 9.397], [2.846, 5.393, 8.263], [8.079, 2.564, 4.599], [6.43, 4.769, 12.592], [1.977, 2.674, 10.149], [4.18, 5.316, 1.448], [2.783, 11.496, 3.807], [8.178, 6.399, 9.477], [5.88, 7.097, 10.996], [6.183, 1.214, 0.919], [5.794, 0.545, 7.213], [10.413, 12.116, 1.17], [9.001, 12.772, 7.126], [10.985, 11.353, 11.273], [5.169, 9.128, 1.62]]}}, "run_times": ["a learned potential's quench at 0.5 K/ps in LAMMPS, 4 melts to a run, 4 runs (400 atoms): 5,511 to 5,927 s each on 4 vCPUs (Intel Xeon).", "a learned potential's quench of 6 small cells in LAMMPS (79 atoms): 207 s on 4 vCPUs (Intel Xeon).", "r²SCAN-D3 relaxation, 6 runs (77 to 79 atoms): 144 to 258 s each on 16 vCPUs (AMD EPYC, Intel Xeon).", "r²SCAN-D3 single point, 6 runs (77 to 79 atoms): 7 to 22 s each on 16 vCPUs (AMD EPYC, Intel Xeon).", "HSE06 single point, 6 runs (77 to 79 atoms): 18 to 58 s each on 16 vCPUs (AMD EPYC, Intel Xeon)."]}